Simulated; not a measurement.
{"series": "Pairs of a vacancy of Mg with a defect on a site of Mg in rock-salt MgO, at the charge -2", "what_changes": "the partner", "about": "These values are gathered from the members' own records, and the series may have further members that aren't given here. A pair of members is compared in the methods that have both. The methods disagree on it if two put it in opposite orders, each by more than any stated margin, and it's otherwise too close to tell if one is within that margin. Signs are counted likewise. A percentage is null where the mean size is within the margin. Agreement between methods doesn't show that they're right.", "quantities": [{"quantity": "the relaxation volume with the Fermi level tied to the valence band's edge, in Å³", "methods_and_checks": ["Plane-wave PAW DFT, from supercells' stresses, with each method on its own lattice. Against measurements, and as a share of their mean size, HSE06 missed the volumes of 12 dopants in Si, Ge, GaAs and diamond by 20% on average, the pressure shifts of 16 levels in Si, Ge, GaAs and InP by 19%, and the traceless dipoles of 6 defects in Si and diamond by 26%, with every clear sign right. Most of those levels' shifts are largely the band's own. No other host was checked, and so no oxide or nitride."], "members": [{"member": "Li on a site of Mg", "note": "In the search this pair lay above its separated parts at every Fermi level, so it isn't bound, and would last only while they can't move.", "HSE06": 4.8, "DD-r²SCAN": 4.8, "HSEsol": 4.2}, {"member": "Ti on a site of Mg", "HSE06": 8.0, "DD-r²SCAN": 8.2, "r²SCAN": 7.6}, {"member": "a vacancy of Mg", "HSE06": 7.1, "DD-r²SCAN": 6.8, "r²SCAN": 5.9, "HSEsol": 6.5}], "agreement": {"margin": 0.7, "all methods": {"on_each_member's_sign": {"agree": 3, "disagree": 0}, "on_each_pair's_order": {"agree": 3, "disagree": 0}}, "DD-r²SCAN against HSE06": {"on_each_member's_sign": {"agree": 3, "disagree": 0}, "on_each_pair's_order": {"agree": 3, "disagree": 0}, "mean_difference": -0.0333, "mean_absolute_difference_as_percent_of_the_mean_size": 2.5, "mean_absolute_difference_in_changes_between_members_as_percent_of_their_mean_size": 15.6}, "HSEsol against HSE06": {"on_each_member's_sign": {"agree": 2, "disagree": 0}, "on_each_pair's_order": {"agree": 1, "disagree": 0}, "mean_difference": -0.6, "mean_absolute_difference_as_percent_of_the_mean_size": 10.1, "mean_absolute_difference_in_changes_between_members_as_percent_of_their_mean_size": 0.0}, "r²SCAN against HSE06": {"on_each_member's_sign": {"agree": 2, "disagree": 0}, "on_each_pair's_order": {"agree": 1, "disagree": 0}, "mean_difference": -0.8, "mean_absolute_difference_as_percent_of_the_mean_size": 10.6, "mean_absolute_difference_in_changes_between_members_as_percent_of_their_mean_size": 88.9}}}]}